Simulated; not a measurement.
{"material": "Amm2 BaTiO₃(100) on Im-3 IrP₃(100)", "family": "junctions of semiconductors and insulators", "design": {"substrate": "IrP3", "film": "BaTiO3 Amm2", "fit": 1}, "method": "One abrupt interface between two stoichiometric slabs in vacuum, at 0 K, with the film strained to the substrate. Indices are on the axes of each space group's standard setting. Each crystal was relaxed beforehand in r²SCAN+rVV10 in VASP. The learned potential PET-MAD ranked its faces and endings, and with D3 chose the arrangement, and but for magnetic metals and some other magnets set the film's thinning and inner displacements and each slab's far face, which DFT holds as they are. r²SCAN+rVV10 in our DFT code (PAW, 480 eV, dipole correction) relaxed up to 6 Å on each side of the interface, and the same atoms of each slab alone, for up to three pairs of endings. The values are those of the pair with the highest work of separation less the cost of its two cuts, which is the potential's less what the bare slabs gain in DFT. Band edges are those of the unstrained bulk crystals in HSE06, plus any spin–orbit shift from r²SCAN in VASP, lined up by the atoms' potentials in each slab's middle, and followed to the interface along any field there.", "check_against_measurements": {"summary": "The valence offsets were compared with published measurements on 103 pairs, whatever face was measured, and the conduction offsets on 40, many of them derived from measured gaps. They were 0.91 and 0.93 eV off (root mean square). Half of the valence offsets were within 0.38 eV, but 19 missed by over 1 eV, and the worst by 3.9 eV. Sorted afterwards, those with a face that is said to be made neutral by a partly filled plane, or with a warning of a field, did no better than predicting no change, and those with a gap of over 6 eV were about 1.2 eV off. The work and the dipole are unchecked. About a fifth of the library was added after this comparison: most of its magnets, ordered alloys and semimetals, every crystal of over 24 atoms, and those with Pr, Nd or a noble gas.", "properties": {"valence offset": {"bar": "missed, with a mean error in a change of 0.92 eV, against a bar of 0.35 and 1.76 for predicting no change", "least_change_taken_as_resolved": "0.95 eV"}, "conduction offset": {"bar": "missed, with a mean error in a change of 0.70 eV, against a bar of 0.35 and 1.42 for predicting no change", "least_change_taken_as_resolved": "0.95 eV"}}}, "warnings": ["Nothing tests how far the two crystals would react in time, or whether this interface could be grown. Other faces, endings or oxygen contents can give very different values."], "caution": "Some of these results are doubtful; see the notes after them.", "substrate": {"formula": "IrP3", "space_group": "Im-3", "lattice_lengths_A": [8.019, 8.019, 8.019], "face": "(100)", "cells_in_the_ending": 1, "outer_planes_before_relaxing": "P₂, P₄ at 1.1 Å, Ir₄ at 2.0 Å, P₄ at 2.9 Å (the cut goes through a plane of P₄, and leaves it partly filled, with P₂)", "on_the_relaxed_bare_face": "each element's outermost atom lies at a depth of 0.0 Å for P and 1.4 Å for Ir", "hse06_gap_eV": 0.7, "r2scan_rvv10_gap_without_spin_orbit_coupling_eV": 0.28, "spin_orbit_coupling_included": true, "bare_ionisation_energy_eV": 4.96, "bare_electron_affinity_eV": 4.26}, "film": {"formula": "BaTiO3", "space_group": "Amm2", "lattice_lengths_A": [3.972, 5.668, 5.683], "face": "(100)", "cells_in_the_ending": 1, "outer_planes_before_relaxing": "BaO, TiO₂ at 2.0 Å", "on_the_relaxed_bare_face": "each element's outermost atom lies at a depth of 0.0 Å for O, 0.0 Å for Ba and 1.9 Å for Ti", "note": "The lattice lengths are the unstrained crystal's, and the bare levels the strained film's.", "hse06_gap_eV": 3.52, "r2scan_rvv10_gap_without_spin_orbit_coupling_eV": 2.44, "spin_orbit_coupling_included": true, "bare_ionisation_energy_eV": 3.94, "bare_electron_affinity_eV": 0.43}, "fit": "4 cells of BaTiO₃(100) on 1 of IrP₃(100), with [011] along [001], in 64.3 Å² and 196 atoms; the film is strained by +0.0% and −0.2% in the plane and +0.3% along its normal", "values": {"valence_offset_eV": -2.56, "conduction_offset_eV": 0.26, "work_of_separation_J_per_m2": 1.19, "shortest_distance_across_A": 1.59, "interface_dipole_eV": -3.58, "alignment": "straddling (type I), with the lower conduction edge in IrP₃ and the higher valence edge in IrP₃"}, "standard_errors": {}, "definitions": {"valence_offset_eV": "The film's valence edge less the substrate's.", "conduction_offset_eV": "The film's conduction edge less the substrate's.", "work_of_separation_J_per_m2": "The energy to part the interface into two relaxed slabs, with the film still strained.", "shortest_distance_across_A": "The shortest distance between an atom of the substrate and one of the film.", "interface_dipole_eV": "How far joining raises the film's levels against the substrate's, from where a common vacuum level puts them."}, "search": ["the learned potential PET-MAD, with D3's dispersion, relaxed 64 placings of 2 pairs of endings, and has a work of separation of 1.16 J/m² for this one", "IrP₃ ends, before relaxing and in one cell of its face, in P₂, P₄ at 1.1 Å, Ir₄ at 2.0 Å, P₄ at 2.9 Å (the cut goes through a plane of P₄, and leaves it partly filled, with P₂)", "BaTiO₃ ends, before relaxing and in one cell of its face, in BaO, TiO₂ at 2.0 Å"], "other_endings": ["in the same DFT with BaTiO₃ ending in TiO₂, BaO at 2.0 Å, which ranks 0.15 J/m² behind: valence offset −3.26 eV, conduction offset −0.44 eV, dipole −0.70 eV and work of separation 1.04 J/m², with a bare ionisation energy of 7.52 eV for BaTiO₃ and O–P nearest across (its joined cell's furthest atom, of P, moved 1.27 Å; less sure, for a field in a slab, charge in r²SCAN's own bands, states deep in a bare slab's gap, a rearranged joined cell and a rearranged bare slab)"], "bonding": "shortest distance across 1.59 Å (O–P, the film's atom first); contacts within 1.17 times their covalent radii and 0.7 Å of both atoms' shortest: O–P 1.6 per nm² at 1.59 Å, Ba–P 6.2 per nm² at 3.21–3.39 Å, Ba–Ir 3.1 per nm² at 3.98–3.99 Å", "structure": {"cell_A": [[8.019, 0.0, 0.0], [0.0, 8.019, 0.0], [0.0, 0.0, 57.6]], "symbols": "P P P P P P Ir Ir Ir Ir P P P P P P P P P P P P Ir Ir Ir Ir P P P P P P P P P P P P Ir Ir Ir Ir P P P P P P P P P P P P Ir Ir Ir Ir P P P P P P P P P P P P Ir Ir Ir Ir P P P P P P P P P P P P Ir Ir Ir Ir P P P P P P Ti O O Ba O Ti O O Ba O Ti O O Ba O Ti O O Ba O Ti O O Ba O Ti O O Ba O Ti O O Ba O Ti O O Ba O Ti O O Ba O Ti O O Ba O Ti O O Ba O Ti O O Ba O Ti O O Ba O Ti O O Ba O Ti O O Ba O Ti O O Ba O Ti O O Ba O Ti O O Ba O Ti O O Ba O Ti O O Ba O", "substrate_atoms": 96, "positions_from_the_learned_potential_A": [[8.01, 2.87, 7.22], [8.02, 5.14, 7.21], [2.93, 0.0, 7.88], [5.08, 0.0, 7.88], [4.0, 5.03, 8.13], [4.0, 2.99, 8.13], [1.95, 6.0, 8.65], [6.06, 2.01, 8.65], [6.06, 6.01, 8.65], [1.95, 2.02, 8.65], [8.02, 6.93, 9.48], [8.02, 1.09, 9.49], [1.13, 4.01, 9.52], [6.88, 4.01, 9.52], [2.89, 6.84, 10.59], [5.13, 1.18, 10.6], [5.13, 6.84, 10.6], [2.88, 1.18, 10.59], [6.85, 4.01, 11.75], [1.17, 4.01, 11.75], [0.0, 1.12, 11.81], [0.0, 6.91, 11.81], [6.01, 2.0, 12.62], [2.0, 6.01, 12.62], [2.0, 2.0, 12.62], [6.01, 6.01, 12.62], [4.01, 2.89, 13.45], [4.01, 5.12, 13.45], [5.18, 0.0, 13.51], [2.84, 0.0, 13.51], [6.9, 2.84, 14.62], [1.12, 5.18, 14.62], [1.12, 2.84, 14.62], [6.9, 5.18, 14.62], [2.84, 0.0, 15.74], [5.18, 0.0, 15.74], [4.01, 5.12, 15.79], [4.01, 2.89, 15.79], [2.0, 6.01, 16.63], [6.01, 2.0, 16.63], [6.01, 6.01, 16.63], [2.0, 2.0, 16.63], [0.0, 6.9, 17.46], [0.0, 1.12, 17.46], [1.17, 4.01, 17.52], [6.85, 4.01, 17.52], [2.89, 6.85, 18.63], [5.12, 1.17, 18.63], [5.12, 6.85, 18.63], [2.89, 1.17, 18.63], [6.85, 4.01, 19.75], [1.17, 4.01, 19.75], [0.0, 1.12, 19.8], [0.0, 6.9, 19.8], [6.01, 2.0, 20.64], [2.0, 6.01, 20.64], [2.0, 2.0, 20.64], [6.01, 6.01, 20.64], [4.01, 2.89, 21.47], [4.01, 5.12, 21.47], [5.18, 0.0, 21.52], [2.84, 0.0, 21.52], [6.9, 2.84, 22.64], [1.12, 5.18, 22.64], [1.12, 2.84, 22.64], [6.9, 5.18, 22.64], [2.84, 0.0, 23.76], [5.18, 0.0, 23.76], [4.01, 5.12, 23.81], [4.01, 2.89, 23.81], [2.0, 6.01, 24.64], [6.01, 2.0, 24.64], [6.01, 6.01, 24.64], [2.0, 2.0, 24.64], [8.02, 6.9, 25.44], [0.0, 1.11, 25.43], [1.18, 4.01, 25.5], [6.85, 4.01, 25.5], [2.88, 6.83, 26.69], [5.13, 1.17, 26.66], [5.13, 6.83, 26.69], [2.89, 1.17, 26.67], [6.87, 4.01, 27.71], [1.15, 4.01, 27.71], [0.0, 1.08, 27.73], [0.0, 6.92, 27.76], [6.09, 2.01, 28.59], [1.95, 6.0, 28.64], [1.93, 2.01, 28.59], [6.07, 6.0, 28.63], [4.01, 2.97, 29.21], [4.01, 5.03, 29.18], [5.1, 0.01, 29.44], [2.92, 0.01, 29.45], [0.01, 5.07, 30.1], [8.02, 2.79, 29.96], [7.96, 4.76, 50.27], [0.09, 2.95, 50.39], [6.16, 4.9, 50.39], [6.02, 2.81, 48.47], [0.06, 4.87, 48.39], [7.96, 4.75, 46.38], [0.06, 2.91, 46.4], [6.11, 4.87, 46.4], [6.01, 2.81, 44.42], [0.06, 4.87, 44.42], [7.96, 4.77, 42.42], [0.07, 2.89, 42.42], [6.11, 4.84, 42.42], [6.01, 2.81, 40.43], [0.06, 4.87, 40.43], [7.96, 4.77, 38.44], [0.07, 2.89, 38.44], [6.11, 4.84, 38.44], [5.99, 2.78, 36.44], [0.05, 4.84, 36.43], [8.01, 4.81, 34.62], [0.07, 2.96, 34.28], [6.16, 4.87, 34.34], [5.97, 2.78, 32.42], [0.01, 5.23, 31.69], [7.96, 0.75, 50.27], [0.09, 6.96, 50.39], [6.16, 0.89, 50.39], [6.02, 6.82, 48.47], [0.06, 0.86, 48.39], [7.96, 0.74, 46.38], [0.06, 6.92, 46.4], [6.11, 0.86, 46.4], [6.01, 6.82, 44.42], [0.06, 0.86, 44.42], [7.96, 0.76, 42.42], [0.07, 6.9, 42.42], [6.11, 0.83, 42.42], [6.01, 6.82, 40.43], [0.06, 0.86, 40.43], [7.96, 0.76, 38.44], [0.07, 6.9, 38.44], [6.11, 0.83, 38.44], [5.99, 6.86, 36.44], [0.06, 0.87, 36.49], [8.01, 0.75, 34.34], [0.06, 6.82, 34.38], [6.1, 0.85, 34.44], [5.97, 6.86, 32.41], [0.07, 0.78, 32.55], [3.95, 4.76, 50.27], [4.1, 2.95, 50.39], [2.15, 4.9, 50.39], [2.01, 2.81, 48.47], [4.07, 4.87, 48.39], [3.95, 4.75, 46.38], [4.07, 2.91, 46.4], [2.1, 4.87, 46.4], [2.0, 2.81, 44.42], [4.07, 4.87, 44.42], [3.95, 4.77, 42.42], [4.08, 2.89, 42.42], [2.1, 4.84, 42.42], [2.0, 2.81, 40.43], [4.07, 4.87, 40.43], [3.95, 4.77, 38.44], [4.08, 2.89, 38.44], [2.1, 4.84, 38.44], [2.04, 2.78, 36.44], [4.07, 4.88, 36.48], [3.95, 4.78, 34.36], [4.05, 2.9, 34.47], [2.01, 4.87, 34.34], [2.09, 2.74, 32.37], [4.07, 4.86, 32.55], [3.95, 0.75, 50.27], [4.1, 6.96, 50.39], [2.15, 0.89, 50.39], [2.01, 6.82, 48.47], [4.07, 0.86, 48.39], [3.95, 0.74, 46.38], [4.07, 6.92, 46.4], [2.1, 0.86, 46.4], [2.0, 6.82, 44.42], [4.07, 0.86, 44.42], [3.95, 0.76, 42.42], [4.08, 6.9, 42.42], [2.1, 0.83, 42.42], [2.0, 6.82, 40.43], [4.07, 0.86, 40.43], [3.95, 0.76, 38.44], [4.08, 6.9, 38.44], [2.1, 0.83, 38.44], [2.04, 6.86, 36.45], [4.07, 0.86, 36.5], [3.98, 0.77, 34.4], [4.05, 6.89, 34.44], [2.07, 0.85, 34.45], [2.08, 6.85, 32.39], [4.06, 0.91, 32.58]], "relaxed_positions_A": [[8.01, 2.87, 7.22], [8.02, 5.14, 7.21], [2.93, 0.0, 7.88], [5.08, 0.0, 7.88], [4.0, 5.03, 8.13], [4.0, 2.99, 8.13], [1.95, 6.0, 8.65], [6.06, 2.01, 8.65], [6.06, 6.01, 8.65], [1.95, 2.02, 8.65], [8.02, 6.93, 9.48], [8.02, 1.09, 9.49], [1.13, 4.01, 9.52], [6.88, 4.01, 9.52], [2.89, 6.84, 10.59], [5.13, 1.18, 10.6], [5.13, 6.84, 10.6], [2.88, 1.18, 10.59], [6.85, 4.01, 11.75], [1.17, 4.01, 11.75], [0.0, 1.12, 11.81], [0.0, 6.91, 11.81], [6.01, 2.0, 12.62], [2.0, 6.01, 12.62], [2.0, 2.0, 12.62], [6.01, 6.01, 12.62], [4.01, 2.89, 13.45], [4.01, 5.12, 13.45], [5.18, 0.0, 13.51], [2.84, 0.0, 13.51], [6.9, 2.84, 14.62], [1.12, 5.18, 14.62], [1.12, 2.84, 14.62], [6.9, 5.18, 14.62], [2.84, 0.0, 15.74], [5.18, 0.0, 15.74], [4.01, 5.12, 15.79], [4.01, 2.89, 15.79], [2.0, 6.01, 16.63], [6.01, 2.0, 16.63], [6.01, 6.01, 16.63], [2.0, 2.0, 16.63], [0.0, 6.9, 17.46], [0.0, 1.12, 17.46], [1.17, 4.01, 17.52], [6.85, 4.01, 17.52], [2.89, 6.85, 18.63], [5.12, 1.17, 18.63], [5.12, 6.85, 18.63], [2.89, 1.17, 18.63], [6.85, 4.01, 19.75], [1.17, 4.01, 19.75], [0.0, 1.12, 19.8], [0.0, 6.9, 19.8], [6.01, 2.0, 20.64], [2.0, 6.01, 20.64], [2.0, 2.0, 20.64], [6.01, 6.01, 20.64], [4.01, 2.89, 21.47], [4.01, 5.12, 21.47], [5.18, 0.0, 21.52], [2.84, 0.0, 21.52], [6.9, 2.84, 22.64], [1.12, 5.18, 22.64], [1.12, 2.84, 22.64], [6.9, 5.18, 22.64], [2.84, 0.0, 23.76], [5.18, 0.0, 23.76], [4.01, 5.12, 23.81], [4.01, 2.89, 23.81], [2.0, 6.01, 24.64], [6.01, 2.0, 24.64], [6.01, 6.01, 24.64], [2.0, 2.0, 24.64], [8.02, 6.9, 25.46], [0.0, 1.11, 25.45], [1.17, 4.01, 25.52], [6.85, 4.01, 25.52], [2.89, 6.84, 26.68], [5.13, 1.17, 26.67], [5.13, 6.84, 26.68], [2.89, 1.17, 26.67], [6.87, 4.01, 27.75], [1.15, 4.01, 27.75], [-0.0, 1.1, 27.76], [-0.0, 6.92, 27.78], [6.08, 2.01, 28.63], [1.93, 6.0, 28.67], [1.93, 2.01, 28.63], [6.09, 6.0, 28.67], [4.01, 2.99, 29.24], [4.01, 5.02, 29.22], [5.08, 0.01, 29.44], [2.94, 0.01, 29.44], [0.0, 5.12, 30.13], [8.02, 2.81, 30.07], [7.95, 4.85, 50.38], [0.08, 3.05, 50.5], [6.15, 5.0, 50.5], [6.01, 2.91, 48.58], [0.05, 4.97, 48.5], [7.95, 4.85, 46.49], [0.05, 3.0, 46.51], [6.1, 4.96, 46.51], [6.0, 2.9, 44.53], [0.05, 4.96, 44.53], [7.95, 4.86, 42.53], [0.06, 2.99, 42.54], [6.1, 4.93, 42.53], [6.0, 2.9, 40.54], [0.05, 4.96, 40.54], [7.95, 4.86, 38.55], [0.06, 2.99, 38.55], [6.1, 4.93, 38.55], [5.98, 2.88, 36.55], [0.04, 4.93, 36.54], [8.01, 4.93, 34.73], [0.05, 3.03, 34.4], [6.14, 4.95, 34.45], [5.95, 2.89, 32.53], [0.01, 5.34, 31.71], [7.95, 0.84, 50.38], [0.08, 7.06, 50.5], [6.15, 0.99, 50.5], [6.01, 6.92, 48.58], [0.05, 0.96, 48.5], [7.95, 0.84, 46.49], [0.05, 7.01, 46.51], [6.1, 0.95, 46.51], [6.0, 6.91, 44.53], [0.05, 0.95, 44.53], [7.95, 0.85, 42.53], [0.06, 7.0, 42.54], [6.1, 0.93, 42.53], [6.0, 6.91, 40.54], [0.05, 0.95, 40.54], [7.95, 0.85, 38.55], [0.06, 7.0, 38.55], [6.1, 0.93, 38.55], [5.98, 6.96, 36.55], [0.05, 0.96, 36.59], [8.0, 0.89, 34.45], [0.05, 6.89, 34.49], [6.08, 0.94, 34.55], [5.97, 6.97, 32.54], [0.06, 0.86, 32.66], [3.94, 4.85, 50.38], [4.09, 3.05, 50.5], [2.14, 5.0, 50.5], [2.0, 2.91, 48.58], [4.06, 4.97, 48.5], [3.94, 4.85, 46.49], [4.06, 3.0, 46.51], [2.09, 4.96, 46.51], [1.99, 2.9, 44.53], [4.06, 4.96, 44.53], [3.94, 4.86, 42.53], [4.07, 2.99, 42.54], [2.09, 4.93, 42.53], [1.99, 2.9, 40.54], [4.06, 4.96, 40.54], [3.94, 4.86, 38.55], [4.07, 2.99, 38.55], [2.09, 4.93, 38.55], [2.03, 2.88, 36.56], [4.05, 4.97, 36.58], [3.96, 4.89, 34.48], [4.04, 2.99, 34.58], [1.99, 4.95, 34.44], [2.09, 2.87, 32.51], [4.06, 4.97, 32.67], [3.94, 0.84, 50.38], [4.09, 7.06, 50.5], [2.14, 0.99, 50.5], [2.0, 6.92, 48.58], [4.06, 0.96, 48.5], [3.94, 0.84, 46.49], [4.06, 7.01, 46.51], [2.09, 0.95, 46.51], [1.99, 6.91, 44.53], [4.06, 0.95, 44.53], [3.94, 0.85, 42.53], [4.07, 7.0, 42.54], [2.09, 0.93, 42.53], [1.99, 6.91, 40.54], [4.06, 0.95, 40.54], [3.94, 0.85, 38.55], [4.07, 7.0, 38.55], [2.09, 0.93, 38.55], [2.03, 6.96, 36.56], [4.05, 0.95, 36.6], [3.98, 0.88, 34.52], [4.04, 6.98, 34.56], [2.05, 0.94, 34.56], [2.06, 6.97, 32.52], [4.05, 1.0, 32.68]], "largest_force_eV_per_A": 0.024}, "notes_on_the_results": {"warnings": ["Alone, the slab of IrP₃ has states deep in its gap, as a face that isn't fully reconstructed does. Its bare levels, the dipole and the work may therefore be far from a real surface's, and so may the line-up where the crystals hardly bond.", "The joined cell has next to no gap in r²SCAN, so the offsets depend on how the states there are filled.", "The joined cell has rearranged, moving an atom of P in IrP₃ by 1.3 Å, and another search could end elsewhere.", "The crystals have begun to react or mix, and the values include that. These atoms have lost at least half of their shortest bonds to their own crystal, and are bonded to the other: 1 O of BaTiO₃ (from Ti to P).", "Alone, the slab of IrP₃ has rearranged, moving an atom of P by 1.3 Å, much as in the joined cell. Its bare levels are that slab's, and the work is measured against it."]}, "run_times": ["structure search with the learned potential PET-MAD and D3 (196 atoms): 1,095 s on 16 vCPUs (AMD EPYC).", "r²SCAN+rVV10 potentials and edges of a bulk crystal in our DFT code, 2 runs (5 to 16 atoms): 5 to 17 s each on 16 vCPUs (AMD EPYC, Intel Xeon).", "HSE06 band edges of a bulk crystal in our DFT code, 2 runs (5 to 16 atoms): 12 to 19 s each on 16 vCPUs (AMD EPYC, Intel Xeon).", "r²SCAN+rVV10 relaxation of a slab in our DFT code, 5 runs (96 to 196 atoms): 53 to 2,730 s each on 16 vCPUs (AMD EPYC, Intel Xeon).", "r²SCAN+rVV10 single point of a slab in our DFT code, 2 runs (196 atoms): 237 to 380 s each on 60 vCPUs (AMD EPYC).", "r²SCAN+rVV10 single point of a slab in our DFT code, 3 runs (96 to 100 atoms): 71 to 108 s each on 16 vCPUs (AMD EPYC, Intel Xeon)."]}